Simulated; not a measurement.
{"material": "P6/mmm SrAg₅(0001) on P6₃/mmc WSe₂(0001)", "family": "metals on semiconductors and insulators", "design": {"substrate": "WSe2", "film": "SrAg5", "fit": 1}, "method": "One abrupt interface between two stoichiometric slabs in vacuum, at 0 K, with the film strained to the substrate. Indices are on the axes of each space group's standard setting. Each crystal was relaxed beforehand in r²SCAN+rVV10 in VASP. The learned potential PET-MAD ranked its faces and endings, and with D3 chose the arrangement, and but for magnetic metals and some other magnets set the film's thinning and inner displacements and each slab's far face, which DFT holds as they are. r²SCAN+rVV10 in our DFT code (PAW, 480 eV, dipole correction) relaxed up to 6 Å on each side of the interface, and the same atoms of each slab alone, for up to three pairs of endings. The values are those of the pair with the highest work of separation less the cost of its two cuts, which is the potential's less what the bare slabs gain in DFT. Band edges are those of the unstrained bulk crystals in HSE06, plus any spin–orbit shift from r²SCAN in VASP, lined up by the atoms' potentials in each slab's middle, and followed to the interface along any field there.", "check_against_measurements": {"summary": "The barriers were compared with published measurements on 249 pairs, whatever face was measured and with a pair's two barriers related by its measured gap, and were 0.45 eV off for electrons and 0.53 for holes (root mean square), with the largest misses on wide gaps. Their differences between two substrates under one metal beat predicting none, though for electrons only narrowly without the gaps of over 5 eV, but those between two metals on one substrate didn't: they were 0.44 eV off against 0.38, though 70% of those measured at 0.2 eV or more had the right sign. The works were compared with those of 62 pairs, mostly from liquid drops on ceramics or glass and then raised by 28% (the median by which the solid metals' calculated surface energies exceed their liquids' measured surface tensions), and were 0.76 J/m² too high on average, most of all on nitrides, SiC and diamond, and their differences were worse than predicting none (1.04 against 0.54 J/m²). The dipole is unchecked. Where two metals' barriers were calculated to differ by 0.65 eV or more, the measured difference was typically a third of that, so a ranking of metals is the calculation's, and may not hold in real contacts. The 25 electron barriers that were calculated at 0.6 eV or less, with 1.5 eV or more for holes, were 0.5 eV too low on average. About a fifth of the library was added after this comparison: most of its magnets, ordered alloys and semimetals, every crystal of over 24 atoms, and those with Pr, Nd or a noble gas. Eleven electron barriers with those metals, seven of them Cr's, were then 0.77 eV off, or 0.43 without Cr on BN, which was 2.2 eV too low. Three more were stopped unfinished.", "properties": {"electron barrier": {"bar": "missed, with an error in a change of substrate of 0.63 eV, against a bar of 0.40 and 1.31 for predicting no change", "least_change_taken_as_resolved": "0.65 eV"}, "hole barrier": {"bar": "missed, with an error in a change of substrate of 0.80 eV, against a bar of 0.40 and 1.71 for predicting no change", "least_change_taken_as_resolved": "0.8 eV"}}, "failed": {"a barrier's change between two metals on one substrate": "an error of 0.44 eV, against a bar of 0.40 and 0.38 for predicting no change", "work of separation": "an error in a change of 1.04 J/m², against a bar of 0.45 and 0.54 for predicting no change"}}, "known_limit": "Against measurements of liquid metals on crystals with a gap, this method's works of separation did worse than predicting no change. They are those of ideal, clean faces, and can be many times the measured ones, above all on diamond, SiC and nitrides.", "warnings": ["Nothing tests how far the two crystals would react in time, or whether this interface could be grown. Other faces, endings or oxygen contents can give very different values."], "substrate": {"formula": "WSe2", "space_group": "P6_3/mmc", "lattice_lengths_A": [3.299, 3.299, 13.083], "face": "(0001)", "cells_in_the_ending": 1, "outer_planes_before_relaxing": "Se, W at 1.7 Å", "on_the_relaxed_bare_face": "each element's outermost atom lies at a depth of 0.0 Å for Se and 1.7 Å for W", "hse06_gap_eV": 1.42, "r2scan_rvv10_gap_without_spin_orbit_coupling_eV": 1.12, "spin_orbit_coupling_included": true, "bare_ionisation_energy_eV": 5.12, "bare_electron_affinity_eV": 3.7}, "film": {"formula": "SrAg5", "space_group": "P6/mmm", "lattice_lengths_A": [5.697, 5.697, 4.548], "face": "(0001)", "cells_in_the_ending": 1, "outer_planes_before_relaxing": "Ag₃, SrAg₂ at 2.3 Å", "on_the_relaxed_bare_face": "each element's outermost atom lies at a depth of 0.0 Å for Ag and 2.1 Å for Sr", "note": "The lattice lengths are the unstrained crystal's, and the bare levels the strained film's.", "bare_work_function_eV": 4.17}, "fit": "1 cell of SrAg₅(0001) on 3 of WSe₂(0001), with [2-1-10] along [1-100], in 28.3 Å² and 54 atoms; the film is strained by +0.3% and +0.3% in the plane and −0.1% along its normal", "values": {"electron_barrier_eV": 0.36, "hole_barrier_eV": 1.05, "work_of_separation_J_per_m2": 0.73, "shortest_distance_across_A": 2.83, "interface_dipole_eV": 0.1}, "standard_errors": {"work_of_separation_J_per_m2": 0.01, "electron_barrier_eV": 0.02, "hole_barrier_eV": 0.02, "interface_dipole_eV": 0.27, "shortest_distance_across_A": 0.19}, "definitions": {"electron_barrier_eV": "The substrate's conduction edge less the Fermi level.", "hole_barrier_eV": "The Fermi level less the substrate's valence edge.", "work_of_separation_J_per_m2": "The energy to part the interface into two relaxed slabs, with the film still strained.", "shortest_distance_across_A": "The shortest distance between an atom of the substrate and one of the film.", "interface_dipole_eV": "How far joining raises the film's levels against the substrate's, from where a common vacuum level puts them.", "standard_errors": "Rough allowances for tied endings, a field in a slab, charge in r²SCAN's bands or a semimetal's gap on the k-mesh. They aren't statistical, and leave out the method's own error."}, "search": ["the learned potential PET-MAD, with D3's dispersion, relaxed 32 placings of 2 pairs of endings, and has a work of separation of 0.91 J/m² for this one", "WSe₂ ends, before relaxing and in one cell of its face, in Se, W at 1.7 Å", "SrAg₅ ends, before relaxing and in one cell of its face, in Ag₃, SrAg₂ at 2.3 Å"], "other_endings": ["in the same DFT with SrAg₅ ending in SrAg₂, Ag₃ at 2.3 Å, which ranks 0.01 J/m² behind: electron barrier 0.41 eV, hole barrier 1.00 eV, dipole −0.44 eV and work of separation 0.72 J/m², with a bare work function of 3.67 eV for SrAg₅ and Ag–Se nearest across (its joined cell's furthest atom, of Sr, moved 0.25 Å)", "another pair of endings ties with the first, in this ranking or in the potential's alone, so its values could have come first"], "bonding": "shortest distance across 2.83 Å (Ag–Se, the film's atom first); contacts within 1.17 times their covalent radii and 0.7 Å of both atoms' shortest: Ag–Se 10.6 per nm² at 2.83–2.85 Å", "structure": {"cell_A": [[0.0, 5.715, 0.0], [-4.949, -2.857, 0.0], [0.0, 0.0, 50.4]], "symbols": "Se W Se Se W Se Se W Se Se W Se Se W Se Se W Se Se W Se Se W Se Se W Se Se W Se Se W Se Se W Se Sr Ag Ag Ag Ag Ag Sr Ag Ag Ag Ag Ag Sr Ag Ag Ag Ag Ag", "substrate_atoms": 36, "positions_from_the_learned_potential_A": [[-1.64, 0.95, 6.63], [-3.3, 1.9, 8.3], [-1.65, 0.95, 9.96], [-3.3, 1.9, 13.27], [-1.65, 0.95, 14.94], [-3.3, 1.9, 16.61], [-1.65, 0.95, 19.81], [-3.3, 1.9, 21.48], [-1.65, 0.95, 23.15], [-3.26, 1.88, 26.46], [-1.61, 0.93, 28.12], [-3.25, 1.88, 29.77], [-3.29, 3.8, 6.63], [-4.95, -0.96, 8.3], [-3.3, 3.8, 9.96], [-0.0, 1.9, 13.27], [-3.3, -1.9, 14.94], [-0.0, 1.9, 16.61], [-3.3, -1.9, 19.81], [-0.0, 1.9, 21.48], [-3.3, -1.9, 23.15], [-4.91, -0.98, 26.46], [-3.26, 3.79, 28.12], [-4.91, -0.98, 29.78], [-4.94, 0.95, 6.63], [-1.65, 4.76, 8.3], [-4.95, 0.95, 9.96], [-1.65, 4.76, 13.27], [-0.0, 3.81, 14.94], [-1.65, 4.76, 16.61], [-0.0, 3.81, 19.81], [-1.65, 4.76, 21.48], [-0.0, 3.81, 23.15], [-1.61, 4.74, 26.46], [-4.91, 0.93, 28.13], [-1.62, 4.74, 29.78], [-4.89, 0.93, 43.53], [-3.25, 3.78, 43.77], [-1.59, 0.93, 43.76], [-4.89, -1.93, 41.46], [-2.42, -0.5, 41.46], [-2.42, 2.35, 41.46], [-4.89, 0.93, 39.19], [-3.24, 3.78, 39.19], [-1.59, 0.93, 39.19], [-4.89, -1.93, 36.91], [-2.42, -0.5, 36.92], [-2.42, 2.35, 36.92], [-4.89, 0.93, 34.66], [-3.24, 3.78, 34.65], [-1.6, 0.94, 34.65], [-4.9, -1.78, 32.42], [-2.31, -0.56, 32.42], [-2.55, 2.29, 32.41]], "relaxed_positions_A": [[-1.64, 0.95, 6.63], [-3.3, 1.9, 8.3], [-1.65, 0.95, 9.96], [-3.3, 1.9, 13.27], [-1.65, 0.95, 14.94], [-3.3, 1.9, 16.61], [-1.65, 0.95, 19.81], [-3.3, 1.9, 21.48], [-1.65, 0.95, 23.15], [-3.28, 1.89, 26.4], [-1.63, 0.94, 28.06], [-3.27, 1.9, 29.74], [-3.29, 3.8, 6.63], [-4.95, -0.96, 8.3], [-3.3, 3.8, 9.96], [0.0, 1.9, 13.27], [-3.3, -1.9, 14.94], [0.0, 1.9, 16.61], [-3.3, -1.9, 19.81], [0.0, 1.9, 21.48], [-3.3, -1.9, 23.15], [-4.93, -0.96, 26.4], [-3.28, 3.8, 28.06], [-4.93, -0.97, 29.74], [-4.94, 0.95, 6.63], [-1.65, 4.76, 8.3], [-4.95, 0.95, 9.96], [-1.65, 4.76, 13.27], [0.0, 3.81, 14.94], [-1.65, 4.76, 16.61], [0.0, 3.81, 19.81], [-1.65, 4.76, 21.48], [0.0, 3.81, 23.15], [-1.63, 4.75, 26.4], [-4.93, 0.94, 28.07], [-1.64, 4.75, 29.74], [-4.9, 0.94, 43.55], [-3.26, 3.79, 43.79], [-1.6, 0.94, 43.79], [-4.9, -1.92, 41.49], [-2.43, -0.5, 41.49], [-2.43, 2.36, 41.49], [-4.9, 0.93, 39.21], [-3.25, 3.79, 39.21], [-1.6, 0.93, 39.21], [-4.9, -1.93, 36.93], [-2.42, -0.5, 36.94], [-2.43, 2.36, 36.93], [-4.9, 0.93, 34.58], [-3.24, 3.81, 34.68], [-1.62, 0.91, 34.68], [-4.91, -1.86, 32.44], [-2.38, -0.53, 32.43], [-2.49, 2.33, 32.44]], "largest_force_eV_per_A": 0.009}, "run_times": ["structure search with the learned potential PET-MAD and D3 (54 atoms): 76 s on 16 vCPUs (AMD EPYC).", "r²SCAN+rVV10 potentials and edges of a bulk crystal in our DFT code (6 atoms): 6 s on 16 vCPUs (AMD EPYC).", "HSE06 band edges of a bulk crystal in our DFT code (6 atoms): 15 s on 16 vCPUs (AMD EPYC).", "r²SCAN+rVV10 relaxation of a slab in our DFT code, 5 runs (18 to 54 atoms): 24 to 262 s each on 16 vCPUs (AMD EPYC, Intel Xeon).", "r²SCAN+rVV10 single point of a slab in our DFT code, 5 runs (18 to 54 atoms): 29 to 384 s each on 16 vCPUs (AMD EPYC, Intel Xeon)."]}